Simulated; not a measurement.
{"material": "F-43m NbRuSb(100) on Pnnm OsAs₂(101)", "family": "junctions of semiconductors and insulators", "design": {"substrate": "OsAs2", "film": "NbRuSb", "fit": 1}, "method": "One abrupt interface between two stoichiometric slabs in vacuum, at 0 K, with the film strained to the substrate. Indices are on the axes of each space group's standard setting. Each crystal was relaxed beforehand in r²SCAN+rVV10 in VASP. The learned potential PET-MAD ranked its faces and endings, and with D3 chose the arrangement, and but for magnetic metals and some other magnets set the film's thinning and inner displacements and each slab's far face, which DFT holds as they are. r²SCAN+rVV10 in our DFT code (PAW, 480 eV, dipole correction) relaxed up to 6 Å on each side of the interface, and the same atoms of each slab alone, for up to three pairs of endings. The values are those of the pair with the highest work of separation less the cost of its two cuts, which is the potential's less what the bare slabs gain in DFT. Band edges are those of the unstrained bulk crystals in HSE06, plus any spin–orbit shift from r²SCAN in VASP, lined up by the atoms' potentials in each slab's middle, and followed to the interface along any field there.", "check_against_measurements": {"summary": "The valence offsets were compared with published measurements on 103 pairs, whatever face was measured, and the conduction offsets on 40, many of them derived from measured gaps. They were 0.91 and 0.93 eV off (root mean square). Half of the valence offsets were within 0.38 eV, but 19 missed by over 1 eV, and the worst by 3.9 eV. Sorted afterwards, those with a face that is said to be made neutral by a partly filled plane, or with a warning of a field, did no better than predicting no change, and those with a gap of over 6 eV were about 1.2 eV off. The work and the dipole are unchecked. About a fifth of the library was added after this comparison: most of its magnets, ordered alloys and semimetals, every crystal of over 24 atoms, and those with Pr, Nd or a noble gas.", "properties": {"valence offset": {"bar": "missed, with a mean error in a change of 0.92 eV, against a bar of 0.35 and 1.76 for predicting no change", "least_change_taken_as_resolved": "0.95 eV"}, "conduction offset": {"bar": "missed, with a mean error in a change of 0.70 eV, against a bar of 0.35 and 1.42 for predicting no change", "least_change_taken_as_resolved": "0.95 eV"}}}, "known_limit": "Our DFT code often warns that a k-mesh, which is shifted off Γ, lacks the crystal's symmetry. For 107 bulk crystals with that warning, the HSE06 gaps were within 0.1 eV of VASP's. Its effect on the slabs is untested.", "warnings": ["Nothing tests how far the two crystals would react in time, or whether this interface could be grown. Other faces, endings or oxygen contents can give very different values."], "caution": "Some of these results are doubtful; see the notes after them.", "substrate": {"formula": "OsAs2", "space_group": "Pnnm", "lattice_lengths_A": [5.411, 6.197, 3.027], "face": "(101)", "cells_in_the_ending": 1, "outer_planes_before_relaxing": "As₂, Os₂ at 0.5 Å, As₂ at 0.9 Å, As₂ at 2.6 Å", "on_the_relaxed_bare_face": "each element's outermost atom lies at a depth of 0.0 Å for As and 0.5 Å for Os", "hse06_gap_eV": 1.25, "r2scan_rvv10_gap_without_spin_orbit_coupling_eV": 0.81, "spin_orbit_coupling_included": true, "bare_ionisation_energy_eV": 5.37, "bare_electron_affinity_eV": 4.11}, "film": {"formula": "NbRuSb", "space_group": "F-43m", "lattice_lengths_A": [6.15, 6.15, 6.15], "face": "(100)", "cells_in_the_ending": 2, "outer_planes_before_relaxing": "Ru, Nb₂Sb₂ at 1.5 Å", "on_the_relaxed_bare_face": "each element's outermost atom lies at a depth of 0.0 Å for Ru, 1.0 Å for Sb and 1.3 Å for Nb", "note": "The lattice lengths are the unstrained crystal's, and the bare levels the strained film's.", "hse06_gap_eV": 0.99, "r2scan_rvv10_gap_without_spin_orbit_coupling_eV": 0.56, "spin_orbit_coupling_included": true, "bare_ionisation_energy_eV": 4.57, "bare_electron_affinity_eV": 3.58}, "fit": "2 cells of NbRuSb(100) on 1 of OsAs₂(101), with [001] along [010], in 38.4 Å² and 102 atoms; the film is strained by +0.8% and +0.8% in the plane and −0.6% along its normal", "values": {"valence_offset_eV": -0.24, "conduction_offset_eV": -0.5, "work_of_separation_J_per_m2": 2.92, "shortest_distance_across_A": 2.4, "interface_dipole_eV": -1.03, "alignment": "staggered (type II), with the lower conduction edge in NbRuSb and the higher valence edge in OsAs₂"}, "standard_errors": {}, "definitions": {"valence_offset_eV": "The film's valence edge less the substrate's.", "conduction_offset_eV": "The film's conduction edge less the substrate's.", "work_of_separation_J_per_m2": "The energy to part the interface into two relaxed slabs, with the film still strained.", "shortest_distance_across_A": "The shortest distance between an atom of the substrate and one of the film.", "interface_dipole_eV": "How far joining raises the film's levels against the substrate's, from where a common vacuum level puts them."}, "search": ["the learned potential PET-MAD, with D3's dispersion, relaxed 32 placings, and has a work of separation of 2.80 J/m² for this one", "OsAs₂ ends, before relaxing and in one cell of its face, in As₂, Os₂ at 0.5 Å, As₂ at 0.9 Å, As₂ at 2.6 Å", "NbRuSb(100) is made neutral by a partly filled outer plane, and ends, before relaxing and in 2 cells of its face, in Ru, Nb₂Sb₂ at 1.5 Å"], "other_endings": [], "bonding": "shortest distance across 2.40 Å (Ru–As, the film's atom first); contacts within 1.17 times their covalent radii and 0.7 Å of both atoms' shortest: Ru–As 7.8 per nm² at 2.40–2.70 Å, Ru–Os 5.2 per nm² at 2.76–2.89 Å, Nb–Os 5.2 per nm² at 2.84–2.91 Å, Nb–As 7.8 per nm² at 3.01–3.15 Å", "structure": {"cell_A": [[6.197, 0.0, 0.0], [0.0, 6.2, 0.0], [0.0, 0.0, 60.48]], "symbols": "As As Os Os As As As As Os Os As As As As Os Os As As As As Os Os As As As As Os Os As As As As Os Os As As As As Os Os As As As As Os Os As As As As Os Os As As Ru Nb Sb Nb Sb Ru Ru Nb Sb Nb Sb Ru Ru Nb Sb Nb Sb Ru Ru Nb Sb Nb Sb Ru Ru Nb Sb Nb Sb Ru Ru Nb Sb Nb Sb Ru Ru Nb Sb Nb Sb Ru Ru Nb Sb Nb Sb Ru", "substrate_atoms": 54, "positions_from_the_learned_potential_A": [[2.25, 4.87, 6.75], [0.85, 1.77, 6.76], [0.08, 5.75, 7.25], [3.01, 2.65, 7.25], [3.94, 0.38, 7.36], [5.35, 3.48, 7.36], [2.27, 3.38, 9.37], [0.82, 0.28, 9.37], [6.19, 4.18, 9.8], [3.11, 1.08, 9.8], [3.94, 5.02, 10.22], [5.36, 1.91, 10.22], [2.27, 1.86, 11.98], [0.83, 4.96, 11.98], [0.0, 2.67, 12.43], [3.1, 5.77, 12.43], [3.93, 3.47, 12.88], [5.37, 0.37, 12.88], [2.27, 0.38, 14.62], [0.83, 3.48, 14.62], [0.0, 1.19, 15.07], [3.1, 4.29, 15.07], [3.93, 2.0, 15.52], [5.37, 5.1, 15.52], [2.27, 5.11, 17.27], [0.83, 2.01, 17.27], [0.0, 5.91, 17.72], [3.1, 2.81, 17.72], [3.93, 0.52, 18.17], [5.37, 3.62, 18.17], [2.27, 3.63, 19.91], [0.83, 0.53, 19.91], [0.0, 4.43, 20.36], [3.1, 1.33, 20.36], [3.93, 5.24, 20.81], [5.37, 2.14, 20.81], [2.27, 2.15, 22.55], [0.83, 5.25, 22.55], [0.0, 2.96, 23.0], [3.1, 6.06, 23.0], [3.93, 3.76, 23.45], [5.37, 0.66, 23.45], [2.27, 0.63, 25.21], [0.84, 3.73, 25.19], [0.01, 1.45, 25.64], [3.1, 4.56, 25.64], [3.94, 2.27, 26.09], [5.38, 5.33, 26.09], [2.21, 5.2, 27.95], [0.8, 2.21, 27.91], [6.13, 6.04, 28.3], [3.13, 2.98, 28.29], [3.99, 0.75, 28.59], [5.33, 3.83, 28.91], [4.9, 4.11, 53.73], [3.47, 5.54, 52.43], [0.43, 5.83, 52.71], [0.14, 2.67, 52.43], [3.18, 2.38, 52.71], [4.91, 1.01, 51.02], [1.81, 4.11, 51.02], [3.35, 2.55, 49.53], [0.25, 2.56, 49.47], [0.27, 5.67, 49.53], [3.36, 5.65, 49.47], [4.91, 4.1, 47.99], [1.81, 1.0, 47.99], [3.36, 5.65, 46.46], [0.26, 5.65, 46.46], [0.26, 2.55, 46.46], [3.36, 2.55, 46.46], [4.91, 1.0, 44.93], [1.81, 4.1, 44.93], [3.36, 2.55, 43.4], [0.26, 2.55, 43.4], [0.26, 5.65, 43.4], [3.36, 5.65, 43.4], [4.91, 4.1, 41.87], [1.81, 1.0, 41.87], [3.36, 5.65, 40.34], [0.26, 5.65, 40.34], [0.26, 2.55, 40.34], [3.36, 2.55, 40.34], [4.91, 1.0, 38.81], [1.81, 4.1, 38.81], [3.36, 2.55, 37.28], [0.26, 2.55, 37.28], [0.26, 5.65, 37.28], [3.36, 5.65, 37.28], [4.91, 4.1, 35.75], [1.81, 1.0, 35.75], [3.36, 5.66, 34.28], [0.27, 5.65, 34.21], [0.26, 2.55, 34.25], [3.37, 2.55, 34.21], [4.94, 1.01, 32.7], [1.79, 4.07, 32.71], [3.44, 2.66, 31.08], [0.34, 2.49, 31.23], [0.2, 5.59, 31.07], [3.4, 5.59, 31.33], [1.93, 0.95, 29.84]], "relaxed_positions_A": [[2.25, 4.87, 6.75], [0.85, 1.77, 6.76], [0.08, 5.75, 7.25], [3.01, 2.65, 7.25], [3.94, 0.38, 7.36], [5.35, 3.48, 7.36], [2.27, 3.38, 9.37], [0.82, 0.28, 9.37], [6.19, 4.18, 9.8], [3.11, 1.08, 9.8], [3.94, 5.02, 10.22], [5.36, 1.91, 10.22], [2.27, 1.86, 11.98], [0.83, 4.96, 11.98], [0.0, 2.67, 12.43], [3.1, 5.77, 12.43], [3.93, 3.47, 12.88], [5.37, 0.37, 12.88], [2.27, 0.38, 14.62], [0.83, 3.48, 14.62], [0.0, 1.19, 15.07], [3.1, 4.29, 15.07], [3.93, 2.0, 15.52], [5.37, 5.1, 15.52], [2.27, 5.11, 17.27], [0.83, 2.01, 17.27], [0.0, 5.91, 17.72], [3.1, 2.81, 17.72], [3.93, 0.52, 18.17], [5.37, 3.62, 18.17], [2.27, 3.63, 19.91], [0.83, 0.53, 19.91], [0.0, 4.43, 20.36], [3.1, 1.33, 20.36], [3.93, 5.24, 20.81], [5.37, 2.14, 20.81], [2.27, 2.15, 22.55], [0.83, 5.25, 22.55], [0.0, 2.96, 23.0], [3.1, 6.06, 23.0], [3.93, 3.76, 23.45], [5.37, 0.66, 23.45], [2.28, 0.67, 25.2], [0.83, 3.78, 25.19], [0.02, 1.48, 25.62], [3.09, 4.6, 25.66], [3.94, 2.29, 26.05], [5.37, 5.38, 26.06], [2.16, 5.18, 27.97], [0.84, 2.23, 27.86], [6.13, 6.08, 28.28], [3.15, 3.02, 28.22], [4.06, 0.87, 28.65], [5.35, 3.87, 28.82], [4.98, 4.07, 53.75], [3.54, 5.51, 52.45], [0.5, 5.79, 52.73], [0.22, 2.64, 52.45], [3.26, 2.35, 52.73], [4.98, 0.97, 51.03], [1.88, 4.07, 51.03], [3.42, 2.51, 49.54], [0.33, 2.53, 49.49], [0.35, 5.63, 49.54], [3.44, 5.61, 49.49], [4.98, 4.07, 48.0], [1.88, 0.97, 48.0], [3.43, 5.62, 46.48], [0.33, 5.62, 46.48], [0.33, 2.52, 46.48], [3.43, 2.52, 46.48], [4.98, 0.97, 44.95], [1.88, 4.07, 44.95], [3.43, 2.52, 43.42], [0.33, 2.52, 43.42], [0.33, 5.62, 43.42], [3.43, 5.62, 43.42], [4.98, 4.07, 41.89], [1.88, 0.97, 41.89], [3.43, 5.62, 40.36], [0.33, 5.62, 40.36], [0.33, 2.52, 40.36], [3.43, 2.52, 40.36], [4.98, 0.97, 38.83], [1.88, 4.07, 38.83], [3.43, 2.52, 37.3], [0.33, 2.52, 37.3], [0.33, 5.62, 37.3], [3.43, 5.62, 37.3], [4.98, 4.07, 35.77], [1.88, 0.97, 35.77], [3.44, 5.62, 34.27], [0.34, 5.61, 34.22], [0.34, 2.51, 34.25], [3.45, 2.5, 34.23], [5.02, 0.97, 32.71], [1.89, 4.03, 32.73], [3.52, 2.66, 31.08], [0.41, 2.46, 31.24], [0.27, 5.54, 31.05], [3.45, 5.58, 31.33], [1.97, 0.93, 29.82]], "largest_force_eV_per_A": 0.038}, "notes_on_the_results": {"warnings": ["Alone, the slab of OsAs₂ has states deep in its gap, as a face that isn't fully reconstructed does. Its bare levels, the dipole and the work may therefore be far from a real surface's, and so may the line-up where the crystals hardly bond.", "Alone, the slab of NbRuSb has states deep in its gap, as a face that isn't fully reconstructed does. Its bare levels, the dipole and the work may therefore be far from a real surface's, and so may the line-up where the crystals hardly bond."]}, "run_times": ["structure search with the learned potential PET-MAD and D3 (102 atoms): 249 s on 16 vCPUs (AMD EPYC).", "r²SCAN+rVV10 potentials and edges of a bulk crystal in our DFT code, 2 runs (3 to 6 atoms): 7 to 11 s each on 16 vCPUs (Intel Xeon).", "HSE06 band edges of a bulk crystal in our DFT code, 2 runs (3 to 6 atoms): 9 s each on 16 vCPUs (AMD EPYC).", "r²SCAN+rVV10 relaxation of a slab in our DFT code, 3 runs (48 to 102 atoms): 103 to 961 s each on 16 vCPUs (Intel Xeon).", "r²SCAN+rVV10 single point of a slab in our DFT code, 3 runs (48 to 102 atoms): 51 to 306 s each on 16 vCPUs (Intel Xeon)."]}